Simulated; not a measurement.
{"formula": "La4Zr3O12", "space_group": "P-1", "property": "elastic stiffness", "method": {"name": "r²SCAN, from the stresses under strains of about 1% with the atoms relaxed, at 0 K", "program": "dft", "known_error": "In our tests of r²SCAN on semiconductors and insulators without moments, the bulk modulus was typically 6% from the measured one (167 crystals), and the shear modulus 4%, mostly too high (57)."}, "notes": ["The constants are the independent ones, in Voigt's notation, with x along a and y in the plane of a and b.", "The first three moduli are a polycrystal's, as Hill's means of Reuss's and Voigt's bounds, and they give the sound speeds and the Debye temperature. The hydrostatic bulk modulus is a single crystal's, in the limit of zero pressure. The minimum conductivity is Cahill's estimate of what vibrations alone would carry in the same solid fully disordered, at high temperature, and isn't the crystal's.", "An elastically stable crystal can still have unstable vibrations.", "The remaining notes are on the crystal's structure and ground state.", "The gap in r²SCAN is typically 20 to 30% too narrow, by our tests."], "caution": "The crystal's structure or ground state is in some doubt; see the notes after the results.", "values": {"bulk_modulus_GPa": 149, "shear_modulus_GPa": 60.3, "young_modulus_GPa": 159, "poisson_ratio": 0.32, "elastically_stable": true, "elastic_constants_GPa": {"C11": 252, "C12": 120, "C13": 111, "C22": 215, "C23": 108, "C33": 220, "C44": 67.3, "C55": 56.3, "C66": 68.8, "C14": -5.2, "C15": 7.8, "C16": -11.3, "C24": 3.4, "C25": 1.2, "C26": -9.8, "C34": 6.1, "C35": 19.3, "C36": -10.2, "C45": 0.7, "C46": 5.9, "C56": 10.0}, "density_g_per_cm3": 6.03, "hydrostatic_bulk_modulus_GPa": 147, "bulk_modulus_bounds_GPa": [147, 152], "shear_modulus_bounds_GPa": [58.9, 61.7], "universal_anisotropy_index": 0.27, "bulk_over_shear_modulus": 2.47, "young_moduli_along_x_y_z_GPa": [169, 139, 145], "linear_compressibilities_along_x_y_z_per_TPa": [1.74, 2.39, 2.69], "longitudinal_sound_speed_km_per_s": 6.17, "transverse_sound_speed_km_per_s": 3.16, "mean_sound_speed_km_per_s": 3.54, "debye_temperature_K": 430, "minimum_lattice_thermal_conductivity_W_per_m_K": 1.2}, "structure": {"cell": {"a": 6.603, "b": 6.745, "c": 13.155, "alpha": 98.85, "beta": 98.51, "gamma": 99.38}, "sites": [["La", "2i", 0.1216, 0.1281, 0.3976], ["La", "2i", 0.1912, 0.3899, 0.682], ["La", "2i", 0.2148, 0.3927, 0.18], ["La", "2i", 0.3505, 0.7056, 0.9554], ["Zr", "2i", 0.1066, 0.1391, 0.9028], ["Zr", "2i", 0.3526, 0.6655, 0.4505], ["Zr", "2i", 0.4836, 0.9893, 0.7456], ["O", "2i", 0.0504, 0.841, 0.9585], ["O", "2i", 0.0573, 0.401, 0.846], ["O", "2i", 0.101, 0.8139, 0.4624], ["O", "2i", 0.1112, 0.4448, 0.3463], ["O", "2i", 0.1774, 0.0545, 0.7268], ["O", "2i", 0.202, 0.0204, 0.2027], ["O", "2i", 0.3104, 0.3812, 0.0177], ["O", "2i", 0.3351, 0.4184, 0.5297], ["O", "2i", 0.4103, 0.0664, 0.9011], ["O", "2i", 0.4247, 0.6902, 0.7808], ["O", "2i", 0.4393, 0.7185, 0.3053], ["O", "2i", 0.5003, 0.1353, 0.4067]], "relaxed_in": "r²SCAN", "starting_structure": "a guess, made by putting other elements into another crystal's structure, and relaxing or resizing it with learned potentials"}, "ground_state": {"method": "r²SCAN", "program": "dft", "energy_above_hull_meV_per_atom": 67, "magnetic_order": "none"}, "notes_on_the_results": {"notes": ["The remaining notes are on the crystal's structure and ground state.", "Another structure of this formula, one built by analogy with a form of Y₄Zr₃O₁₂, in space group P-1 too but with its atoms arranged differently, lies 26 meV per atom below the crystal."]}, "run_times": {"this_property": ["r²SCAN relaxation in a fixed cell for the elastic constants, 13 runs (38 atoms, 40 k-points): from 39 s (3 steps) to 1.9 min (7 steps) on 16 vCPUs (Intel Xeon), summing to 18 min."]}}